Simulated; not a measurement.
{"formula": "Ba5AlAt5", "space_group": "C2/m", "property": "plasma frequency and Fermi velocity", "method": {"name": "r²SCAN+rVV10", "program": "The DFT code and BoltzTraP2 26.3.1", "known_error": "In our tests on 28 metals, its plasma frequencies missed the measured ones by 13% in the median and were mostly too high, most of all in the magnets Fe and FeSn, at 1.7 and 2.6 times the measured."}, "notes": ["BoltzTraP2 interpolated the bands from 826 irreducible k-points. The sums over the Fermi surface are at 300 K, without spin–orbit coupling. The plasma frequency is Drude's, unscreened. All electrons are taken to have one mean free path λ, which isn't calculated. Correlations that make electrons heavier are left out.", "The remaining notes are on the crystal's structure and ground state.", "Nearly all the compounds of At from which the hull is built are copies of like elements' compounds, so a missing competing phase is likelier than usual.", "Spin–orbit coupling, left out unless a result names it, is strong in At. In our r²SCAN tests it raised four astatides' formation energies by 0.2 eV per At atom, lowered KAtF₄'s by as much, and narrowed the astatides' gaps by up to 0.9 eV."], "caution": "Some of these results are doubtful; see the notes after them.", "values": {"plasma_frequency_eV": 0.55, "rms_fermi_velocity_1e5_m_per_s": 1.93, "resistivity_times_mean_free_path_1e-16_ohm_m2": 335, "lowest_plasma_frequency_eV": 0.49, "highest_plasma_frequency_eV": 0.6, "resistivity_times_mean_free_path_along_best_axis_1e-16_ohm_m2": 292, "resistivity_times_mean_free_path_along_worst_axis_1e-16_ohm_m2": 449}, "structure": {"cell": {"a": 16.116, "b": 7.112, "c": 10.21, "beta": 109.22}, "sites": [["Ba", "2a", 0, 0, 0], ["Ba", "4i", 0.3456, 0, 0.1522], ["Ba", "4i", 0.3484, 0, 0.6888], ["Al", "2b", 0, 0.5, 0], ["At", "2d", 0, 0.5, 0.5], ["At", "4i", 0.1629, 0, 0.8165], ["At", "4i", 0.1811, 0, 0.3407]], "relaxed_in": "r²SCAN+rVV10", "starting_structure": "a guess, made by putting other elements into another crystal's structure, with its cell estimated from like compounds, by learned potentials and a fit to DFT's volumes"}, "ground_state": {"method": "r²SCAN+rVV10", "program": "dft", "energy_above_hull_meV_per_atom": 26, "magnetic_order": "none"}, "notes_on_the_results": {"notes": ["The plasma frequency is 0.60 eV along b, 0.56 at 10° from the normal to the bc plane and 0.49 at 10° from c, with a root mean square of 0.55. On their own k-mesh, these sums have 0.16 states per eV and atom at the Fermi level.", "The resistivity times λ is 292 × 10⁻¹⁶ Ω m² along b, 303 at 3° from [101] and 449 at 21° from c, with a harmonic mean of 335.", "In this method it has few carriers, whose number rests on a slight overlap of the bands, so these figures are only rough.", "The remaining notes are on the crystal's structure and ground state.", "The ground state's bands, in r²SCAN+rVV10, touch or overlap only slightly, and that functional can close a real gap."]}, "run_times": {"this_property": ["r²SCAN+rVV10 single point with band energies, 7 runs (11 atoms, 100 k-points): from 23 s (bands at 40 k-points) to 5.7 min (bands at 826 k-points) on 16 vCPUs, summing to 14 min.", "BoltzTraP2, band interpolation and Boltzmann transport, 4 runs (11 atoms, 6 bands): from 2 s (40 irreducible k-points) to 5 s (826 irreducible k-points) on 4 vCPUs (AMD EPYC), summing to 13 s.", "Together these used 3.8 vCPU-hours."]}}